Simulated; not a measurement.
{"material": "C2/m SrBi₂O₄(100) on Ia-3d Gd₃Ga₅O₁₂(110)", "family": "junctions of semiconductors and insulators", "design": {"substrate": "Gd3Ga5O12", "film": "SrBi2O4", "fit": 1}, "method": "One abrupt interface between two stoichiometric slabs in vacuum, at 0 K, with the film strained to the substrate. Indices are on the axes of each space group's standard setting. Each crystal was relaxed beforehand in r²SCAN+rVV10 in VASP. The learned potential PET-MAD ranked its faces and endings, and with D3 chose the arrangement, and but for magnetic metals and some other magnets set the film's thinning and inner displacements and each slab's far face, which DFT holds as they are. r²SCAN+rVV10 in our DFT code (PAW, 480 eV, dipole correction) relaxed up to 6 Å on each side of the interface, and the same atoms of each slab alone, for up to three pairs of endings. The values are those of the pair with the highest work of separation less the cost of its two cuts, which is the potential's less what the bare slabs gain in DFT. Band edges are those of the unstrained bulk crystals in HSE06, plus any spin–orbit shift from r²SCAN in VASP, lined up by the atoms' potentials in each slab's middle, and followed to the interface along any field there.", "check_against_measurements": {"summary": "The valence offsets were compared with published measurements on 103 pairs, whatever face was measured, and the conduction offsets on 40, many of them derived from measured gaps. They were 0.91 and 0.93 eV off (root mean square). Half of the valence offsets were within 0.38 eV, but 19 missed by over 1 eV, and the worst by 3.9 eV. Sorted afterwards, those with a face that is said to be made neutral by a partly filled plane, or with a warning of a field, did no better than predicting no change, and those with a gap of over 6 eV were about 1.2 eV off. The work and the dipole are unchecked. About a fifth of the library was added after this comparison: most of its magnets, ordered alloys and semimetals, every crystal of over 24 atoms, and those with Pr, Nd or a noble gas.", "properties": {"valence offset": {"bar": "missed, with a mean error in a change of 0.92 eV, against a bar of 0.35 and 1.76 for predicting no change", "least_change_taken_as_resolved": "0.95 eV"}, "conduction offset": {"bar": "missed, with a mean error in a change of 0.70 eV, against a bar of 0.35 and 1.42 for predicting no change", "least_change_taken_as_resolved": "0.95 eV"}}}, "known_limit": "Where our DFT code holds a lanthanide's 4f shell in the core, it uses pslibrary's PAW files with an added f projector. That projector was set by agreement with VASP, so a repeat in VASP isn't wholly independent. Our DFT code often warns that a k-mesh, which is shifted off Γ, lacks the crystal's symmetry. For 107 bulk crystals with that warning, the HSE06 gaps were within 0.1 eV of VASP's. Its effect on the slabs is untested.", "warnings": ["The 4f electrons of Gd are held in the core, as for a trivalent atom, by pslibrary's PAW files with an added f projector that was set by agreement with VASP.", "Only those faces of Gd₃Ga₅O₁₂ that have small cells were tried, so it may have one of lower energy.", "Nothing tests how far the two crystals would react in time, or whether this interface could be grown. Other faces, endings or oxygen contents can give very different values."], "caution": "Some of these results are doubtful; see the notes after them.", "substrate": {"formula": "Gd3Ga5O12", "space_group": "Ia-3d", "lattice_lengths_A": [12.321, 12.321, 12.321], "face": "(110)", "cells_in_the_ending": 1, "outer_planes_before_relaxing": "O, GdGa at 0.4 Å, O₃ at 0.9 Å, Gd₂Ga₂O₄ at 1.6 Å (the cut goes through a plane of O₄, and leaves it partly filled, with O)", "on_the_relaxed_bare_face": "each element's outermost atom lies at a depth of 0.0 Å for O, 0.7 Å for Gd and 0.7 Å for Ga", "hse06_gap_eV": 5.2, "r2scan_rvv10_gap_without_spin_orbit_coupling_eV": 4.09, "spin_orbit_coupling_included": true, "bare_ionisation_energy_eV": 6.67, "bare_electron_affinity_eV": 1.47}, "film": {"formula": "SrBi2O4", "space_group": "C2/m", "lattice_lengths_A": [19.207, 4.337, 6.036], "face": "(100)", "cells_in_the_ending": 1, "outer_planes_before_relaxing": "BiO₂, Bi at 0.4 Å, O at 1.9 Å, O at 2.5 Å", "on_the_relaxed_bare_face": "each element's outermost atom lies at a depth of 0.0 Å for Bi, 0.3 Å for O and 3.1 Å for Sr", "note": "The lattice lengths are the unstrained crystal's, and the bare levels the strained film's.", "hse06_gap_eV": 3.53, "r2scan_rvv10_gap_without_spin_orbit_coupling_eV": 2.99, "spin_orbit_coupling_included": true, "bare_ionisation_energy_eV": 5.4, "bare_electron_affinity_eV": 1.86}, "fit": "4 cells of SrBi₂O₄(100) on 1 of Gd₃Ga₅O₁₂(110), with [021] along [1-1-1], in 107.3 Å² and 312 atoms; the film is strained by +2.1% and +0.4% in the plane and −0.8% along its normal", "values": {"valence_offset_eV": 0.47, "conduction_offset_eV": -1.2, "work_of_separation_J_per_m2": 0.76, "shortest_distance_across_A": 1.95, "interface_dipole_eV": -0.8, "alignment": "straddling (type I), with the lower conduction edge in SrBi₂O₄ and the higher valence edge in SrBi₂O₄"}, "standard_errors": {}, "definitions": {"valence_offset_eV": "The film's valence edge less the substrate's.", "conduction_offset_eV": "The film's conduction edge less the substrate's.", "work_of_separation_J_per_m2": "The energy to part the interface into two relaxed slabs, with the film still strained.", "shortest_distance_across_A": "The shortest distance between an atom of the substrate and one of the film.", "interface_dipole_eV": "How far joining raises the film's levels against the substrate's, from where a common vacuum level puts them."}, "search": ["the learned potential PET-MAD, with D3's dispersion, relaxed 32 placings, and has a work of separation of 0.76 J/m² for this one", "Gd₃Ga₅O₁₂ ends, before relaxing and in one cell of its face, in O, GdGa at 0.4 Å, O₃ at 0.9 Å, Gd₂Ga₂O₄ at 1.6 Å (the cut goes through a plane of O₄, and leaves it partly filled, with O)", "SrBi₂O₄ ends, before relaxing and in one cell of its face, in BiO₂, Bi at 0.4 Å, O at 1.9 Å, O at 2.5 Å", "the potential has no spin, and was given Y in place of Gd"], "other_endings": [], "bonding": "shortest distance across 1.95 Å (O–Ga, the film's atom first); contacts within 1.17 times their covalent radii and 0.7 Å of both atoms' shortest: O–Ga 0.9 per nm² at 1.95 Å, Bi–O 0.9 per nm² at 2.30 Å, O–Gd 2.8 per nm² at 2.35–2.41 Å, Bi–Gd 0.9 per nm² at 3.96 Å", "structure": {"cell_A": [[10.67, 0.0, 0.0], [-3.557, 10.06, 0.0], [0.0, 0.0, 53.76]], "symbols": "O Gd Ga O O O Gd Gd Ga Ga O O O O O O O O Ga Ga Ga Ga O O O O O O O O Gd Gd Ga Ga O O O O Gd Gd Ga Ga O O O O Gd Gd Ga Ga O O O O O O O O Ga Ga Ga Ga O O O O O O O O Gd Gd Ga Ga O O O O Gd Gd Ga Ga O O O O Gd Gd Ga Ga O O O O O O O O Ga Ga Ga Ga O O O O O O O O Gd Gd Ga Ga O O O O Gd Gd Ga Ga O O O O Gd Gd Ga Ga O O O O O O O O Ga Ga Ga Ga O O O O O O O O Gd Gd Ga Ga O O O O Gd Gd Ga Ga O O O O Gd Gd Ga Ga O O O O O O O O Ga Ga Ga Ga O O O O O O O O Gd Gd Ga Ga O O O Gd Ga O Bi O O Bi O O Sr Sr O O Bi O O Bi Bi O O Bi O O Sr Sr O O Bi O O Bi Bi O O Bi O O Sr Sr O O Bi O O Bi Bi O O Bi O O Sr Sr O O Bi O O Bi Bi O O Bi O O Sr Sr O O Bi O O Bi Bi O O Bi O O Sr Sr O O Bi O O Bi Bi O O Bi O O Sr Sr O O Bi O O Bi Bi O O Bi O O Sr Sr O O Bi O O Bi", "substrate_atoms": 200, "positions_from_the_learned_potential_A": [[2.56, 2.53, 6.91], [6.32, 5.04, 7.6], [4.1, 2.23, 7.61], [5.38, 1.04, 7.71], [2.32, 5.17, 7.98], [-0.43, 5.06, 7.9], [0.99, 3.29, 8.2], [0.98, 6.77, 8.44], [4.29, 8.15, 8.58], [8.16, 1.79, 8.52], [9.82, 1.32, 8.17], [2.63, 8.53, 8.26], [7.59, 6.22, 8.67], [4.85, 3.75, 8.54], [4.89, 6.44, 8.57], [7.63, 3.52, 8.53], [0.24, 8.87, 9.14], [1.49, 1.21, 9.26], [-0.01, 0.18, 9.53], [-1.66, 5.09, 9.35], [3.52, 5.0, 9.39], [1.76, 10.02, 9.27], [7.11, 1.03, 9.77], [5.54, 8.97, 9.57], [2.28, 3.66, 10.17], [-0.49, 6.43, 10.22], [-0.56, 3.7, 10.23], [2.34, 6.36, 10.29], [-2.67, 8.69, 10.43], [4.42, 1.46, 10.43], [6.35, 6.92, 10.47], [6.22, 3.09, 10.52], [2.61, 1.88, 10.51], [-0.85, 8.24, 10.44], [4.83, 4.97, 10.9], [7.64, 5.02, 10.95], [2.27, 9.33, 11.18], [10.12, 0.77, 11.27], [0.89, 5.03, 11.58], [7.97, 0.0, 11.67], [2.67, 7.58, 11.62], [9.74, 2.55, 11.6], [4.48, 7.76, 11.95], [7.96, 2.33, 12.0], [-0.49, 8.73, 12.21], [2.25, 1.33, 12.24], [4.44, 0.62, 12.63], [-2.65, 9.42, 12.68], [8.01, 5.63, 12.64], [4.44, 4.42, 12.63], [5.45, 2.86, 12.67], [7.01, 7.2, 12.67], [0.12, 3.26, 12.93], [1.66, 6.8, 12.93], [-0.87, 5.91, 13.02], [2.65, 4.15, 13.02], [5.8, 9.47, 13.51], [6.64, 0.59, 13.51], [7.11, 2.51, 13.75], [1.78, 2.51, 13.75], [5.34, 7.54, 13.75], [0.0, 7.54, 13.75], [4.87, 5.62, 13.98], [7.58, 4.44, 13.98], [0.87, 9.18, 14.48], [0.91, 0.88, 14.48], [3.43, 1.77, 14.57], [-1.66, 8.29, 14.57], [8.77, 2.18, 14.8], [3.68, 7.88, 14.8], [-0.89, 4.4, 14.84], [2.67, 5.66, 14.84], [2.67, 9.43, 14.84], [9.78, 0.63, 14.84], [0.47, 6.38, 15.3], [1.31, 3.68, 15.3], [6.21, 7.36, 15.53], [6.24, 2.7, 15.53], [2.67, 0.0, 15.93], [6.22, 5.03, 15.93], [-2.67, 7.54, 15.93], [4.45, 2.51, 15.93], [8.42, 5.79, 16.32], [4.03, 4.27, 16.32], [9.42, 0.05, 16.56], [3.03, 10.01, 16.56], [4.45, 8.17, 17.02], [8.0, 1.89, 17.02], [0.89, 3.14, 17.02], [0.89, 6.92, 17.02], [2.69, 6.48, 17.05], [-0.91, 3.58, 17.05], [4.08, 1.31, 17.28], [-2.3, 8.75, 17.28], [1.25, 1.37, 17.38], [0.52, 8.69, 17.38], [7.24, 3.95, 17.87], [5.21, 6.11, 17.87], [3.56, 5.03, 18.1], [5.34, 0.0, 18.1], [0.0, 0.0, 18.1], [-1.78, 5.03, 18.1], [-0.12, 6.11, 18.34], [1.9, 3.95, 18.34], [5.86, 8.69, 18.83], [6.59, 1.37, 18.83], [3.03, 8.75, 18.93], [9.42, 1.31, 18.93], [4.43, 3.58, 19.16], [8.02, 6.48, 19.16], [2.67, 1.89, 19.19], [-0.89, 8.17, 19.19], [6.22, 6.92, 19.19], [6.22, 3.14, 19.19], [-2.3, 10.01, 19.65], [4.08, 0.05, 19.65], [-1.31, 4.27, 19.89], [3.09, 5.79, 19.89], [8.0, 0.0, 20.28], [0.89, 5.03, 20.28], [-0.89, 2.51, 20.28], [2.67, 7.54, 20.28], [0.91, 2.7, 20.68], [0.87, 7.36, 20.68], [6.64, 3.68, 20.91], [5.8, 6.38, 20.91], [8.0, 5.66, 21.37], [4.45, 4.4, 21.37], [4.45, 0.63, 21.37], [-2.67, 9.43, 21.37], [-1.66, 7.88, 21.41], [3.43, 2.18, 21.41], [3.68, 8.29, 21.64], [8.77, 1.77, 21.64], [6.24, 0.88, 21.73], [6.21, 9.18, 21.73], [2.25, 4.44, 22.23], [-0.47, 5.62, 22.23], [0.0, 7.54, 22.46], [5.34, 7.54, 22.46], [1.78, 2.51, 22.46], [7.11, 2.51, 22.46], [1.31, 0.59, 22.7], [0.47, 9.47, 22.7], [7.98, 4.15, 23.19], [4.46, 5.91, 23.19], [6.99, 6.8, 23.28], [5.46, 3.26, 23.28], [1.67, 7.22, 23.55], [0.12, 2.85, 23.53], [2.67, 9.39, 23.49], [9.78, 0.63, 23.55], [-0.88, 4.41, 23.56], [2.65, 5.66, 23.57], [7.59, 1.33, 23.98], [4.85, 8.71, 23.98], [2.62, 2.3, 24.23], [-0.89, 7.8, 24.21], [6.23, 5.02, 24.62], [-0.91, 10.05, 24.53], [4.39, 2.58, 24.58], [-2.65, 7.55, 24.6], [4.8, 0.8, 24.92], [-3.06, 9.31, 25.06], [2.33, 5.03, 25.27], [-0.48, 5.01, 25.25], [0.9, 3.22, 25.78], [1.14, 6.85, 25.98], [4.44, 8.1, 25.68], [8.01, 1.88, 25.69], [9.8, 1.41, 25.73], [2.67, 8.68, 25.71], [7.69, 6.33, 25.95], [4.81, 3.67, 25.99], [4.94, 6.37, 26.0], [7.59, 3.62, 26.06], [0.19, 9.05, 26.62], [1.71, 1.04, 26.61], [10.66, 0.03, 26.86], [-1.7, 5.09, 26.83], [3.58, 5.1, 27.02], [5.33, 0.12, 26.57], [6.98, 0.96, 26.95], [5.47, 8.91, 26.97], [2.44, 3.56, 27.53], [-0.54, 6.52, 27.5], [-0.55, 3.7, 27.45], [2.57, 6.54, 27.56], [-2.75, 8.65, 27.94], [4.63, 1.33, 27.99], [6.3, 6.8, 27.8], [6.2, 3.24, 27.78], [2.99, 1.88, 27.56], [-1.11, 8.2, 27.53], [4.99, 5.0, 28.36], [7.72, 5.11, 28.35], [10.01, 0.89, 28.52], [4.51, 9.89, 28.7], [9.5, 2.67, 28.75], [7.73, 2.26, 29.15], [-0.15, 8.23, 46.85], [1.27, 6.45, 46.57], [-1.37, 6.5, 46.53], [0.02, 4.69, 46.48], [0.26, 8.8, 44.95], [7.13, 7.21, 44.47], [1.42, 6.67, 43.8], [4.9, 0.28, 43.34], [-0.82, 7.27, 42.69], [2.5, 8.21, 42.17], [-0.79, 7.31, 40.68], [0.59, 5.5, 40.55], [5.06, 0.52, 40.54], [2.91, 1.25, 40.26], [1.2, 6.37, 37.39], [-0.95, 7.1, 37.11], [-0.03, 4.63, 37.09], [4.9, 0.3, 36.97], [-1.94, 9.47, 35.48], [4.9, 0.35, 34.96], [-0.77, 7.27, 34.13], [2.73, 8.49, 33.88], [0.46, 5.3, 32.96], [0.6, 8.64, 32.49], [7.63, 7.84, 31.08], [-1.63, 6.11, 31.16], [3.13, 8.86, 30.31], [1.01, 9.48, 30.68], [3.41, 5.71, 46.85], [4.83, 3.94, 46.57], [2.19, 3.98, 46.53], [3.58, 2.18, 46.48], [3.82, 6.28, 44.95], [0.02, 4.69, 44.47], [4.97, 4.15, 43.8], [4.9, 7.82, 43.34], [2.74, 4.76, 42.69], [6.05, 5.69, 42.17], [2.77, 4.8, 40.68], [4.15, 2.99, 40.55], [5.06, 8.07, 40.54], [2.91, 8.8, 40.26], [4.76, 3.85, 37.39], [2.61, 4.58, 37.11], [3.52, 2.12, 37.09], [4.9, 7.85, 36.97], [1.62, 6.96, 35.48], [4.96, 7.89, 34.97], [2.72, 4.88, 34.19], [6.13, 6.1, 33.86], [4.18, 3.04, 33.24], [3.76, 6.58, 32.59], [0.56, 5.33, 30.93], [1.99, 3.59, 31.21], [6.3, 6.16, 31.28], [4.02, 6.78, 30.51], [-0.15, 0.68, 46.85], [-2.29, 8.97, 46.57], [5.75, 9.01, 46.53], [7.13, 7.21, 46.48], [0.26, 1.26, 44.95], [3.58, 9.72, 44.47], [-2.14, 9.18, 43.8], [1.34, 2.79, 43.34], [6.29, 9.79, 42.69], [2.5, 0.66, 42.17], [6.33, 9.83, 40.68], [7.71, 8.02, 40.55], [1.51, 3.04, 40.54], [-0.65, 3.77, 40.26], [-2.35, 8.88, 37.39], [6.16, 9.61, 37.11], [7.08, 7.14, 37.09], [1.35, 2.82, 36.97], [8.73, 1.93, 35.48], [1.41, 2.86, 34.95], [6.4, 9.86, 34.4], [2.75, 1.0, 33.9], [7.59, 8.02, 33.11], [0.24, 1.35, 32.67], [7.84, 1.14, 31.64], [5.57, 8.07, 29.61], [3.06, 1.13, 31.26], [0.98, 1.74, 30.81], [6.97, 3.2, 46.85], [8.38, 1.42, 46.57], [5.75, 1.47, 46.53], [3.58, 9.72, 46.48], [7.37, 3.77, 44.95], [3.58, 2.18, 44.47], [8.53, 1.64, 43.8], [8.46, 5.31, 43.34], [6.29, 2.24, 42.69], [-1.06, 3.18, 42.17], [6.33, 2.28, 40.68], [7.71, 0.48, 40.55], [8.62, 5.55, 40.54], [6.47, 6.28, 40.26], [8.32, 1.34, 37.39], [6.16, 2.07, 37.11], [3.52, 9.66, 37.09], [8.46, 5.33, 36.97], [5.18, 4.44, 35.48], [8.46, 5.36, 34.93], [6.32, 2.32, 34.46], [-0.81, 3.44, 33.9], [7.69, 0.29, 33.45], [7.71, 3.08, 32.51], [4.2, 2.95, 31.23], [5.68, 1.15, 31.38], [-0.69, 3.52, 30.41], [7.7, 4.51, 30.61]], "relaxed_positions_A": [[2.56, 2.53, 6.91], [6.32, 5.04, 7.6], [4.1, 2.23, 7.61], [5.38, 1.04, 7.71], [2.32, 5.17, 7.98], [-0.43, 5.06, 7.9], [0.99, 3.29, 8.2], [0.98, 6.77, 8.44], [4.29, 8.15, 8.58], [8.16, 1.79, 8.52], [9.82, 1.32, 8.17], [2.63, 8.53, 8.26], [7.59, 6.22, 8.67], [4.85, 3.75, 8.54], [4.89, 6.44, 8.57], [7.63, 3.52, 8.53], [0.24, 8.87, 9.14], [1.49, 1.21, 9.26], [-0.01, 0.18, 9.53], [-1.66, 5.09, 9.35], [3.52, 5.0, 9.39], [1.76, 10.02, 9.27], [7.11, 1.03, 9.77], [5.54, 8.97, 9.57], [2.28, 3.66, 10.17], [-0.49, 6.43, 10.22], [-0.56, 3.7, 10.23], [2.34, 6.36, 10.29], [-2.67, 8.69, 10.43], [4.42, 1.46, 10.43], [6.35, 6.92, 10.47], [6.22, 3.09, 10.52], [2.61, 1.88, 10.51], [-0.85, 8.24, 10.44], [4.83, 4.97, 10.9], [7.64, 5.02, 10.95], [2.27, 9.33, 11.18], [10.12, 0.77, 11.27], [0.89, 5.03, 11.58], [7.97, 0.0, 11.67], [2.67, 7.58, 11.62], [9.74, 2.55, 11.6], [4.48, 7.76, 11.95], [7.96, 2.33, 12.0], [-0.49, 8.73, 12.21], [2.25, 1.33, 12.24], [4.44, 0.62, 12.63], [-2.65, 9.42, 12.68], [8.01, 5.63, 12.64], [4.44, 4.42, 12.63], [5.45, 2.86, 12.67], [7.01, 7.2, 12.67], [0.12, 3.26, 12.93], [1.66, 6.8, 12.93], [-0.87, 5.91, 13.02], [2.65, 4.15, 13.02], [5.8, 9.47, 13.51], [6.64, 0.59, 13.51], [7.11, 2.51, 13.75], [1.78, 2.51, 13.75], [5.34, 7.54, 13.75], [0.0, 7.54, 13.75], [4.87, 5.62, 13.98], [7.58, 4.44, 13.98], [0.87, 9.18, 14.48], [0.91, 0.88, 14.48], [3.43, 1.77, 14.57], [-1.66, 8.29, 14.57], [8.77, 2.18, 14.8], [3.68, 7.88, 14.8], [-0.89, 4.4, 14.84], [2.67, 5.66, 14.84], [2.67, 9.43, 14.84], [9.78, 0.63, 14.84], [0.47, 6.38, 15.3], [1.31, 3.68, 15.3], [6.21, 7.36, 15.53], [6.24, 2.7, 15.53], [2.67, 0.0, 15.93], [6.22, 5.03, 15.93], [-2.67, 7.54, 15.93], [4.45, 2.51, 15.93], [8.42, 5.79, 16.32], [4.03, 4.27, 16.32], [9.42, 0.05, 16.56], [3.03, 10.01, 16.56], [4.45, 8.17, 17.02], [8.0, 1.89, 17.02], [0.89, 3.14, 17.02], [0.89, 6.92, 17.02], [2.69, 6.48, 17.05], [-0.91, 3.58, 17.05], [4.08, 1.31, 17.28], [-2.3, 8.75, 17.28], [1.25, 1.37, 17.38], [0.52, 8.69, 17.38], [7.24, 3.95, 17.87], [5.21, 6.11, 17.87], [3.56, 5.03, 18.1], [5.34, 0.0, 18.1], [0.0, 0.0, 18.1], [-1.78, 5.03, 18.1], [-0.12, 6.11, 18.34], [1.9, 3.95, 18.34], [5.86, 8.69, 18.83], [6.59, 1.37, 18.83], [3.03, 8.75, 18.93], [9.42, 1.31, 18.93], [4.43, 3.58, 19.16], [8.02, 6.48, 19.16], [2.67, 1.89, 19.19], [-0.89, 8.17, 19.19], [6.22, 6.92, 19.19], [6.22, 3.14, 19.19], [-2.3, 10.01, 19.65], [4.08, 0.05, 19.65], [-1.31, 4.27, 19.89], [3.09, 5.79, 19.89], [8.0, 0.0, 20.28], [0.89, 5.03, 20.28], [-0.89, 2.51, 20.28], [2.67, 7.54, 20.28], [0.91, 2.7, 20.68], [0.87, 7.36, 20.68], [6.64, 3.68, 20.91], [5.8, 6.38, 20.91], [8.0, 5.66, 21.37], [4.45, 4.4, 21.37], [4.45, 0.63, 21.37], [-2.67, 9.43, 21.37], [-1.66, 7.88, 21.41], [3.43, 2.18, 21.41], [3.68, 8.29, 21.64], [8.77, 1.77, 21.64], [6.24, 0.88, 21.73], [6.21, 9.18, 21.73], [2.25, 4.44, 22.23], [-0.47, 5.62, 22.23], [0.0, 7.54, 22.46], [5.34, 7.54, 22.46], [1.78, 2.51, 22.46], [7.11, 2.51, 22.46], [1.31, 0.59, 22.7], [0.47, 9.47, 22.7], [7.98, 4.15, 23.19], [4.46, 5.91, 23.19], [6.99, 6.8, 23.28], [5.46, 3.26, 23.28], [1.67, 7.21, 23.56], [0.12, 2.86, 23.54], [2.67, 9.39, 23.51], [9.78, 0.64, 23.56], [-0.88, 4.42, 23.57], [2.65, 5.65, 23.57], [7.58, 1.35, 24.0], [4.87, 8.7, 24.0], [2.62, 2.32, 24.23], [-0.89, 7.78, 24.21], [6.23, 5.02, 24.64], [-0.91, 10.05, 24.55], [4.39, 2.59, 24.59], [-2.65, 7.54, 24.61], [4.81, 0.82, 24.95], [-3.06, 9.29, 25.1], [2.35, 5.02, 25.28], [-0.49, 5.02, 25.26], [0.91, 3.22, 25.79], [1.12, 6.85, 25.99], [4.44, 8.11, 25.7], [8.01, 1.89, 25.71], [9.79, 1.42, 25.77], [2.67, 8.69, 25.76], [7.7, 6.35, 25.99], [4.79, 3.66, 26.01], [4.92, 6.38, 26.04], [7.6, 3.63, 26.1], [0.18, 9.06, 26.64], [1.71, 1.04, 26.64], [10.66, 0.03, 26.89], [-1.7, 5.09, 26.85], [3.58, 5.1, 27.05], [5.32, 0.12, 26.59], [6.96, 0.97, 26.97], [5.46, 8.92, 27.0], [2.46, 3.56, 27.59], [-0.57, 6.53, 27.53], [-0.54, 3.72, 27.49], [2.56, 6.53, 27.61], [-2.74, 8.68, 28.0], [4.62, 1.3, 28.03], [6.31, 6.82, 27.84], [6.18, 3.23, 27.83], [3.0, 1.88, 27.6], [-1.13, 8.2, 27.55], [4.98, 5.02, 28.41], [7.73, 5.09, 28.4], [10.02, 0.89, 28.56], [4.47, 9.92, 28.74], [9.51, 2.67, 28.77], [7.75, 2.24, 29.19], [-0.14, 8.22, 46.88], [1.28, 6.44, 46.59], [-1.36, 6.49, 46.56], [0.03, 4.68, 46.5], [0.27, 8.79, 44.98], [7.14, 7.2, 44.49], [1.42, 6.66, 43.83], [4.91, 0.27, 43.37], [-0.81, 7.26, 42.72], [2.5, 8.2, 42.19], [-0.78, 7.3, 40.7], [0.6, 5.49, 40.58], [5.07, 0.51, 40.57], [2.92, 1.24, 40.29], [1.21, 6.36, 37.41], [-0.94, 7.09, 37.13], [-0.03, 4.62, 37.11], [4.91, 0.29, 36.99], [-1.93, 9.46, 35.5], [4.91, 0.34, 34.99], [-0.78, 7.26, 34.14], [2.73, 8.47, 33.88], [0.46, 5.31, 32.98], [0.59, 8.66, 32.54], [7.61, 7.85, 31.1], [-1.62, 6.11, 31.17], [3.12, 8.84, 30.42], [1.01, 9.47, 30.71], [3.42, 5.7, 46.88], [4.83, 3.93, 46.59], [2.2, 3.97, 46.56], [3.58, 2.17, 46.5], [3.82, 6.27, 44.98], [0.03, 4.68, 44.49], [4.98, 4.14, 43.83], [4.91, 7.81, 43.37], [2.74, 4.75, 42.72], [6.06, 5.68, 42.19], [2.78, 4.79, 40.7], [4.16, 2.98, 40.58], [5.07, 8.06, 40.57], [2.92, 8.79, 40.29], [4.77, 3.84, 37.41], [2.61, 4.57, 37.13], [3.53, 2.1, 37.11], [4.91, 7.84, 36.99], [1.63, 6.95, 35.5], [4.97, 7.87, 35.0], [2.71, 4.86, 34.19], [6.12, 6.08, 33.86], [4.2, 3.04, 33.27], [3.78, 6.54, 32.62], [0.56, 5.33, 30.94], [1.99, 3.59, 31.28], [6.32, 6.15, 31.3], [4.01, 6.76, 30.53], [-0.14, 0.67, 46.88], [-2.28, 8.96, 46.59], [5.76, 9.0, 46.56], [7.14, 7.2, 46.5], [0.27, 1.25, 44.98], [3.58, 9.71, 44.49], [-2.13, 9.17, 43.83], [1.35, 2.78, 43.37], [6.3, 9.78, 42.72], [2.5, 0.65, 42.19], [6.33, 9.82, 40.7], [7.71, 8.01, 40.58], [1.52, 3.03, 40.57], [-0.64, 3.76, 40.29], [-2.35, 8.87, 37.41], [6.17, 9.6, 37.13], [7.09, 7.13, 37.11], [1.35, 2.81, 36.99], [8.74, 1.92, 35.5], [1.41, 2.85, 34.98], [6.4, 9.85, 34.43], [2.77, 0.99, 33.91], [7.57, 8.02, 33.14], [0.25, 1.34, 32.68], [7.86, 1.13, 31.67], [5.57, 8.08, 29.7], [3.06, 1.13, 31.32], [1.0, 1.75, 30.83], [6.97, 3.19, 46.88], [8.39, 1.41, 46.59], [5.76, 1.46, 46.56], [3.58, 9.71, 46.5], [7.38, 3.76, 44.98], [3.58, 2.17, 44.49], [8.54, 1.63, 43.83], [8.46, 5.3, 43.37], [6.3, 2.23, 42.72], [-1.05, 3.17, 42.19], [6.33, 2.27, 40.7], [7.71, 0.46, 40.58], [8.63, 5.54, 40.57], [6.48, 6.27, 40.29], [8.32, 1.33, 37.41], [6.17, 2.06, 37.13], [3.53, 9.65, 37.11], [8.47, 5.32, 36.99], [5.19, 4.43, 35.5], [8.46, 5.34, 34.96], [6.33, 2.31, 34.48], [-0.81, 3.43, 33.9], [7.69, 0.29, 33.49], [7.72, 3.06, 32.54], [4.21, 2.94, 31.26], [5.69, 1.15, 31.4], [-0.68, 3.52, 30.45], [7.71, 4.52, 30.62]], "largest_force_eV_per_A": 0.018}, "notes_on_the_results": {"warnings": ["Gd₃Ga₅O₁₂'s bare levels, and so the dipole, are those of its partly filled plane, and may be far from a real surface's. So may the line-up, where the crystals hardly bond.", "The joined cell has rearranged, moving an atom of O in SrBi₂O₄ by 1.5 Å, and another search could end elsewhere."]}, "run_times": ["structure search with the learned potential PET-MAD and D3 (312 atoms): 710 s on 16 vCPUs (AMD EPYC).", "r²SCAN+rVV10 potentials and edges of a bulk crystal in our DFT code (80 atoms): 51 s on 16 vCPUs (Intel Xeon).", "HSE06 band edges of a bulk crystal in our DFT code (80 atoms): 494 s on 60 vCPUs (AMD EPYC).", "r²SCAN+rVV10 potentials and edges of a bulk crystal in our DFT code (14 atoms): 9 s on 16 vCPUs (AMD EPYC).", "HSE06 band edges of a bulk crystal in our DFT code (14 atoms): 13 s on 16 vCPUs (AMD EPYC).", "r²SCAN+rVV10 relaxation of a slab in our DFT code, 3 runs (200 to 312 atoms): 2,215 to 10,826 s each on 16 vCPUs (AMD EPYC, Intel Xeon).", "r²SCAN+rVV10 single point of a slab in our DFT code, 2 runs (200 to 312 atoms): 929 to 4,609 s each on 16 vCPUs (Intel Xeon).", "r²SCAN+rVV10 relaxation of a slab in our DFT code (112 atoms): 130 s on 16 vCPUs (Intel Xeon).", "r²SCAN+rVV10 single point of a slab in our DFT code (112 atoms): 49 s on 16 vCPUs (Intel Xeon)."]}